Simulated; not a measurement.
{"property": "migration barrier, by several methods", "host": "SiGe", "host_structure": "ordered zinc-blende", "defect": "interstitial Ta", "charge": 0, "unpaired_electrons": 1, "definition": "The highest point of the lowest path that was found on which the guest can travel without end in at least one direction, counted from the defect's lowest form (a form is a relaxed local minimum), at a fixed charge and spin. As for diffusion in equilibrium, the path needn't pass through that form, though a guest that starts there has to get out of it first. The guest may take a host atom's site while that atom stays beside it (within 3.3 Å for the lowest form, unless the path has a lower one, and about 4.7 Å on the way, or 0.3 Å more in the larger cell). It leaves out the energy to form the defect, and any trapping at others. That path is r²SCAN's, for travel in all three dimensions. A rough first look in r²SCAN tried the charges +2, +1 and 0. This one was taken as the lowest of those over part of the gap. It needn't be the stable one at a given Fermi level.", "in_every_method": "The structures are r²SCAN's, in fixed supercells on the host's r²SCAN lattice, and the other methods' values are at those. A method shares the doubts of those that it builds on. There is no zero-point, thermal or spin–orbit term, and the two functionals have no added dispersion term. The number of unpaired electrons is held.", "check_against_measurements": "The measured barriers were of guests and vacancies, mostly in silicon, all under 2.1 eV, and none of a halogen. RPA+ and CCSD(T) came no nearer than r²SCAN. The search can miss a lower form or path, which no later method would mend, and a measured barrier can include trapping or be along a harder direction.", "methods": [{"method": "r²SCAN", "program": "dft", "how": "Plane-wave PAW DFT, on the host's r²SCAN lattice, with the supercell fixed and all atoms free. Forms were relaxed from many starts and joined by climbing-image elastic bands, in r²SCAN at 420 eV, in 64 sites with 2×2×2 k-points. The search then went on from its low forms and hops in 216 sites with one mean-value k-point. In all it took 136 relaxations and 75 bands in r²SCAN. r²SCAN's barrier is from single points on the deciding structures, at 520 eV with 2×2×2 k-points. Those runs were made earlier, and aren't among the times below.", "known_error": "It missed 20 measured barriers in covalent semiconductors by 0.11 eV on average (at worst 0.75 too low).", "doubts": ["Some of these results are doubtful; see the notes after them."], "barrier_eV": 2.21, "notes_on_the_results": {"doubts": ["If the spin changes on the way, to 3 unpaired electrons, the barrier in r²SCAN could be as low as 2.05 eV. The crossing between the spins wasn't calculated.", "If the spin changes on the way, to 3 unpaired electrons, the barrier in HSE06 could be as low as 2.01 eV. The crossing between the spins wasn't calculated. That was in the earlier runs, in which HSE06 also relaxed the structures."]}}, {"method": "HSE06", "program": "dft", "how": "r²SCAN's value, plus the change from r²SCAN to HSE06 in self-consistent single points, in 64 sites at 520 eV with 2×2×2 k-points.", "known_error": "It missed 20 measured barriers in covalent semiconductors by 0.14 eV on average (at worst 0.76 too low).", "barrier_eV": 2.26}, {"method": "RPA+ on r²SCAN's orbitals", "program": "dft", "how": "r²SCAN's value, plus the change from r²SCAN to exact exchange with random-phase correlation and a local short-range correction, evaluated once on r²SCAN's orbitals. That is for the whole cell of 64 sites at 500 eV, without the cores' correlation, at the one k-point (½, ½, 0).", "known_error": "It missed 19 measured barriers in covalent semiconductors by 0.11 eV on average (at worst 0.78 too low). Another k-point moved its change by up to 0.24 eV in a test with a small gap, and by 0.03 or less in four others.", "doubts": ["Some of these results are doubtful; see the notes after them."], "barrier_eV": 2.29, "each_run_with_its_scf": ["23.4 minutes on 32 vCPUs, with 24 GiB", "24.5 minutes on 32 vCPUs, with 24 GiB"], "notes_on_the_results": {"doubts": ["r²SCAN's gap at that k-point is only 0.44 eV in one structure, and the RPA is unsure at small gaps."]}}, {"method": "RPA+ on HSE06's orbitals", "program": "dft", "how": "HSE06's value, plus the change from HSE06 to exact exchange with random-phase correlation and a local short-range correction, evaluated once on HSE06's orbitals. That is for the whole cell of 64 sites at 500 eV, without the cores' correlation, at the one k-point (½, ½, 0).", "known_error": "It missed 20 measured barriers in covalent semiconductors by 0.11 eV on average (at worst 0.77 too low). Other k-points moved its change by up to 0.05 eV in five hops in Si and Ge.", "barrier_eV": 2.29, "each_run_with_its_scf": ["29.9 minutes on 32 vCPUs, with 33 GiB", "30.8 minutes on 32 vCPUs, with 33 GiB"]}, {"method": "CCSD(T) embedded in RPA+", "program": "dft", "how": "The value in RPA+ on HSE06's orbitals, plus the change when coupled cluster with singles, doubles and perturbative triples replaces it for a region around the defect, in the same cell and at the same k-point. It keeps about 8 to 11 virtual natural orbitals for each occupied one, with an MP2 correction for more. The rest of the crystal stays in RPA+.", "known_error": "It missed 20 measured barriers in covalent semiconductors by 0.11 eV on average (at worst 0.73 too low). A larger region or more virtual orbitals moved it by up to 0.03 eV in five simple closed-shell hops.", "why_null": "It wasn't run, since a region of whole shells, with all the nearest neighbours of the atoms that change, would have over about 33 occupied orbitals, the limit that was set for these machines' memory.", "barrier_eV": null}], "structures": {"about": "r²SCAN's places in the smaller cell, in Å, of the atoms near the change, at the minimum and then at the saddle, where like atoms are paired by nearness. The saddle needn't lie beside the minimum, so the arrows needn't show a single hop, and an atom's periodic image may be nearer to the guest than the place that is shown.", "unit_cell_ang": [[5.545, 0.0, 0.0], [0.0, 5.545, 0.0], [0.0, 0.0, 5.545]], "supercell_ang": [[0.0, 0.0, 11.09], [11.09, 0.0, 0.0], [0.0, 11.09, 0.0]], "atoms": ["Ta 0.00 0.00 0.00 → -0.63 0.61 0.63", "Si 1.41 -1.44 -1.40 → 1.31 -1.32 -1.34", "Si -1.40 -1.44 1.42 → -1.33 -1.59 1.53", "Si 1.47 1.38 1.47 → 1.58 1.32 1.53", "Si -1.48 1.40 -1.48 → -1.41 1.39 -1.63", "Ge -2.85 0.01 -0.03 → -2.97 0.04 -0.11", "Ge -0.01 2.78 -0.01 → -0.05 2.96 -0.11", "Ge 0.02 0.00 2.86 → 0.06 -0.07 3.03", "Ge -0.03 0.01 -2.84 → 0.01 -0.02 -2.90", "Ge 2.86 0.00 0.02 → 2.82 -0.02 0.00", "Ge 0.00 -2.89 0.01 → 0.01 -2.83 0.00"]}, "run_times": ["r²SCAN single point, in the DFT code, 2 runs (65 atoms): 43 to 56 s each on 16 vCPUs (AMD EPYC).", "HSE06 single point, in the DFT code, 2 runs (65 atoms): 309 to 428 s each on 16 vCPUs (AMD EPYC).", "RPA+ single point on r²SCAN's orbitals, in the DFT code, 2 runs (65 atoms): 1,404 to 1,472 s each on 32 vCPUs (AMD EPYC).", "RPA+ single point on HSE06's orbitals, in the DFT code, 2 runs (65 atoms): 1,793 to 1,850 s each on 32 vCPUs (AMD EPYC)."]}